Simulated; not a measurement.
{"material": "Fm-3m BaF₂(111) on Fm-3m MgS(100)", "family": "junctions of semiconductors and insulators", "design": {"substrate": "MgS", "film": "BaF2", "fit": 1}, "method": "One abrupt interface between two stoichiometric slabs in vacuum, at 0 K, with the film strained to the substrate. Indices are on the axes of each space group's standard setting. Each crystal was relaxed beforehand in r²SCAN+rVV10 in VASP. The learned potential PET-MAD ranked its faces and endings, and with D3 chose the arrangement, and but for magnetic metals and some other magnets set the film's thinning and inner displacements and each slab's far face, which DFT holds as they are. r²SCAN+rVV10 in our DFT code (PAW, 480 eV, dipole correction) relaxed up to 6 Å on each side of the interface, and the same atoms of each slab alone, for up to three pairs of endings. The values are those of the pair with the highest work of separation less the cost of its two cuts, which is the potential's less what the bare slabs gain in DFT. Band edges are those of the unstrained bulk crystals in HSE06, plus any spin–orbit shift from r²SCAN in VASP, lined up by the atoms' potentials in each slab's middle, and followed to the interface along any field there.", "check_against_measurements": {"summary": "The valence offsets were compared with published measurements on 103 pairs, whatever face was measured, and the conduction offsets on 40, many of them derived from measured gaps. They were 0.91 and 0.93 eV off (root mean square). Half of the valence offsets were within 0.38 eV, but 19 missed by over 1 eV, and the worst by 3.9 eV. Sorted afterwards, those with a face that is said to be made neutral by a partly filled plane, or with a warning of a field, did no better than predicting no change, and those with a gap of over 6 eV were about 1.2 eV off. The work and the dipole are unchecked. About a fifth of the library was added after this comparison: most of its magnets, ordered alloys and semimetals, every crystal of over 24 atoms, and those with Pr, Nd or a noble gas.", "properties": {"valence offset": {"bar": "missed, with a mean error in a change of 0.92 eV, against a bar of 0.35 and 1.76 for predicting no change", "least_change_taken_as_resolved": "0.95 eV"}, "conduction offset": {"bar": "missed, with a mean error in a change of 0.70 eV, against a bar of 0.35 and 1.42 for predicting no change", "least_change_taken_as_resolved": "0.95 eV"}}}, "known_limit": "Our DFT code often warns that a k-mesh, which is shifted off Γ, lacks the crystal's symmetry. For 107 bulk crystals with that warning, the HSE06 gaps were within 0.1 eV of VASP's. Its effect on the slabs is untested.", "warnings": ["Nothing tests how far the two crystals would react in time, or whether this interface could be grown. Other faces, endings or oxygen contents can give very different values."], "substrate": {"formula": "MgS", "space_group": "Fm-3m", "lattice_lengths_A": [5.18, 5.18, 5.18], "face": "(100)", "cells_in_the_ending": 1, "outer_planes_before_relaxing": "MgS, MgS at 2.6 Å", "on_the_relaxed_bare_face": "each element's outermost atom lies at a depth of 0.0 Å for S and 0.2 Å for Mg", "hse06_gap_eV": 3.83, "r2scan_rvv10_gap_without_spin_orbit_coupling_eV": 3.46, "spin_orbit_coupling_included": false, "bare_ionisation_energy_eV": 6.0, "bare_electron_affinity_eV": 2.16}, "film": {"formula": "BaF2", "space_group": "Fm-3m", "lattice_lengths_A": [6.155, 6.155, 6.155], "face": "(111)", "cells_in_the_ending": 1, "outer_planes_before_relaxing": "F, Ba at 0.9 Å, F at 1.8 Å", "on_the_relaxed_bare_face": "each element's outermost atom lies at a depth of 0.0 Å for F and 0.9 Å for Ba", "note": "The lattice lengths are the unstrained crystal's, and the bare levels the strained film's.", "hse06_gap_eV": 8.84, "r2scan_rvv10_gap_without_spin_orbit_coupling_eV": 7.31, "spin_orbit_coupling_included": true, "bare_ionisation_energy_eV": 9.07, "bare_electron_affinity_eV": 0.24}, "fit": "5 cells of BaF₂(111) on 6 of MgS(100), with [1-21] along [011], in 80.5 Å² and 174 atoms; the film is strained by +1.0% and −2.8% in the plane and +0.9% along its normal", "values": {"valence_offset_eV": -4.46, "conduction_offset_eV": 0.54, "work_of_separation_J_per_m2": 0.73, "shortest_distance_across_A": 1.95, "interface_dipole_eV": -1.39, "alignment": "straddling (type I), with the lower conduction edge in MgS and the higher valence edge in MgS"}, "standard_errors": {}, "definitions": {"valence_offset_eV": "The film's valence edge less the substrate's.", "conduction_offset_eV": "The film's conduction edge less the substrate's.", "work_of_separation_J_per_m2": "The energy to part the interface into two relaxed slabs, with the film still strained.", "shortest_distance_across_A": "The shortest distance between an atom of the substrate and one of the film.", "interface_dipole_eV": "How far joining raises the film's levels against the substrate's, from where a common vacuum level puts them."}, "search": ["the learned potential PET-MAD, with D3's dispersion, relaxed 32 placings, and has a work of separation of 0.82 J/m² for this one", "MgS ends, before relaxing and in one cell of its face, in MgS, MgS at 2.6 Å", "BaF₂ ends, before relaxing and in one cell of its face, in F, Ba at 0.9 Å, F at 1.8 Å"], "other_endings": [], "bonding": "shortest distance across 1.95 Å (F–Mg, the film's atom first); contacts within 1.17 times their covalent radii and 0.7 Å of both atoms' shortest: F–Mg 5.0 per nm² at 1.95–2.05 Å, Ba–S 7.5 per nm² at 3.23–3.68 Å, Ba–Mg 2.5 per nm² at 3.78–3.79 Å", "structure": {"cell_A": [[-7.326, 0.0, 0.0], [-3.663, -10.989, 0.0], [0.0, 0.0, 51.2]], "symbols": "Mg S Mg S Mg S Mg S Mg S Mg S Mg S Mg S Mg S Mg S Mg S Mg S Mg S Mg S Mg S Mg S Mg S Mg S Mg S Mg S Mg S Mg S Mg S Mg S Mg S Mg S Mg S Mg S Mg S Mg S Mg S Mg S Mg S Mg S Mg S Mg S Mg S Mg S Mg S Mg S Mg S Mg S F Ba F F Ba F F Ba F F Ba F F Ba F F Ba F F Ba F F Ba F F Ba F F Ba F F Ba F F Ba F F Ba F F Ba F F Ba F F Ba F F Ba F F Ba F F Ba F F Ba F F Ba F F Ba F F Ba F F Ba F F Ba F F Ba F F Ba F F Ba F F Ba F F Ba F", "substrate_atoms": 84, "positions_from_the_learned_potential_A": [[-3.67, -3.66, 6.96], [-5.5, -5.5, 6.77], [-5.49, -5.5, 9.38], [-7.33, -3.67, 9.46], [-7.33, -7.33, 12.03], [-5.49, -5.49, 12.03], [-5.49, -5.49, 14.62], [-3.66, -7.33, 14.62], [-7.33, -7.33, 17.21], [-5.49, -5.49, 17.21], [-5.45, -5.49, 19.84], [-7.32, -7.31, 19.72], [-7.33, -7.3, 22.14], [-5.5, -5.48, 22.47], [-3.67, -0.0, 6.96], [-5.5, -1.84, 6.77], [-5.49, -1.83, 9.38], [-7.33, -0.0, 9.46], [-7.33, -3.66, 12.03], [-5.49, -1.83, 12.03], [-5.49, -1.83, 14.62], [-3.66, -3.66, 14.62], [-7.33, -3.66, 17.21], [-5.49, -1.83, 17.21], [-5.47, -1.82, 19.87], [-7.32, -3.67, 19.72], [-7.33, -3.66, 22.14], [-5.51, -1.89, 22.48], [-7.33, -3.66, 6.96], [-1.83, -5.5, 6.77], [-9.16, -5.5, 9.38], [-3.66, -3.67, 9.46], [-3.66, -7.33, 12.03], [-1.83, -5.49, 12.03], [-1.83, -5.49, 14.62], [-7.33, -7.33, 14.62], [-3.66, -7.33, 17.21], [-1.83, -5.49, 17.21], [-1.87, -5.49, 19.81], [-3.66, -7.32, 19.8], [-3.63, -7.35, 22.5], [-9.09, -5.49, 22.42], [-0.0, -0.0, 6.96], [-1.83, -1.84, 6.77], [-1.83, -1.83, 9.38], [-3.66, -0.0, 9.46], [-3.66, -3.66, 12.03], [-1.83, -1.83, 12.03], [-1.83, -1.83, 14.62], [-7.33, -3.66, 14.62], [-3.66, -3.66, 17.21], [-1.83, -1.83, 17.21], [-1.86, -1.82, 19.82], [-3.66, -3.66, 19.8], [-3.64, -3.64, 22.5], [-1.85, -1.86, 22.37], [-3.67, -7.33, 6.96], [-5.5, -9.16, 6.77], [-5.49, -9.16, 9.38], [-7.33, -7.33, 9.46], [-3.66, -0.0, 12.03], [-5.49, -9.16, 12.03], [-5.49, -9.16, 14.62], [-0.0, -0.0, 14.62], [-3.66, -0.0, 17.21], [-5.49, -9.16, 17.21], [-5.48, -9.15, 19.84], [-7.33, -10.98, 19.81], [-7.34, -10.9, 22.46], [-5.51, -9.07, 22.42], [-7.33, -7.33, 6.96], [-9.16, -9.16, 6.77], [-9.16, -9.16, 9.38], [-3.66, -7.33, 9.46], [0.0, 0.0, 12.03], [-9.16, -9.16, 12.03], [-9.16, -9.16, 14.62], [-7.33, -10.99, 14.62], [0.0, 0.0, 17.21], [-9.16, -9.16, 17.21], [-9.18, -9.17, 19.82], [-0.0, -0.01, 19.81], [-0.04, -0.05, 22.41], [-9.16, -9.14, 22.38], [-5.9, -3.4, 44.43], [-7.1, -5.6, 43.58], [-8.3, -3.4, 42.64], [-7.12, -5.6, 40.92], [-8.32, -3.4, 39.99], [-5.85, -3.4, 39.07], [-8.33, -3.4, 37.31], [-5.87, -3.4, 36.4], [-7.07, -5.6, 35.49], [-5.89, -3.4, 33.72], [-7.09, -5.6, 32.81], [-8.29, -3.4, 31.9], [-7.11, -5.6, 30.13], [-8.3, -3.4, 29.24], [-5.83, -3.41, 28.27], [-8.28, -3.34, 26.5], [-5.8, -3.5, 25.64], [-7.05, -5.64, 25.21], [-2.23, -5.6, 44.43], [-3.44, -7.8, 43.58], [-4.64, -5.6, 42.64], [-3.46, -7.8, 40.92], [-4.66, -5.6, 39.99], [-2.19, -5.6, 39.07], [-4.67, -5.6, 37.31], [-2.21, -5.6, 36.4], [-3.41, -7.8, 35.49], [-2.23, -5.6, 33.72], [-3.43, -7.8, 32.81], [-4.63, -5.6, 31.9], [-3.45, -7.8, 30.13], [-4.64, -5.61, 29.25], [-2.15, -5.59, 28.31], [-4.6, -5.62, 26.59], [-2.16, -5.59, 25.66], [-3.49, -7.54, 24.49], [-9.56, -10.0, 44.43], [-7.1, -1.21, 43.58], [-4.64, -10.0, 42.64], [-7.12, -1.2, 40.92], [-4.66, -10.0, 39.99], [-9.51, -10.0, 39.07], [-4.67, -10.0, 37.31], [-9.53, -10.0, 36.4], [-7.07, -1.21, 35.49], [-9.56, -10.0, 33.72], [-7.09, -1.21, 32.81], [-4.63, -10.0, 31.9], [-7.11, -1.21, 30.13], [-4.65, -10.0, 29.25], [-9.51, -9.99, 28.29], [-4.72, -9.98, 26.58], [-9.51, -9.93, 25.63], [-0.14, -0.31, 24.33], [-5.9, -7.8, 44.43], [-7.1, -10.0, 43.58], [-8.3, -7.8, 42.64], [-7.12, -10.0, 40.92], [-8.32, -7.8, 39.99], [-5.85, -7.8, 39.07], [-8.33, -7.8, 37.31], [-5.87, -7.8, 36.4], [-7.07, -10.0, 35.49], [-5.89, -7.8, 33.72], [-7.09, -10.0, 32.81], [-8.29, -7.8, 31.9], [-7.11, -10.0, 30.13], [-8.3, -7.8, 29.25], [-5.84, -7.8, 28.28], [-8.31, -7.85, 26.52], [-5.82, -7.8, 25.63], [-7.31, -10.58, 24.4], [-2.23, -1.2, 44.43], [-3.44, -3.41, 43.58], [-4.64, -1.21, 42.64], [-3.46, -3.4, 40.92], [-4.66, -1.21, 39.99], [-2.19, -1.21, 39.07], [-4.67, -1.21, 37.31], [-2.21, -1.21, 36.4], [-3.41, -3.4, 35.49], [-2.23, -1.21, 33.72], [-3.43, -3.4, 32.81], [-4.63, -1.21, 31.9], [-3.45, -3.4, 30.13], [-4.65, -1.21, 29.24], [-2.19, -1.22, 28.28], [-4.74, -1.23, 26.51], [-2.2, -1.26, 25.62], [-3.46, -3.54, 24.51]], "relaxed_positions_A": [[-3.67, -3.66, 6.96], [-5.5, -5.5, 6.77], [-5.49, -5.5, 9.38], [-7.33, -3.67, 9.46], [-7.33, -7.33, 12.03], [-5.49, -5.49, 12.03], [-5.49, -5.49, 14.62], [-3.66, -7.33, 14.62], [-7.33, -7.33, 17.21], [-5.49, -5.49, 17.21], [-5.45, -5.49, 19.84], [-7.32, -7.31, 19.73], [-7.33, -7.31, 22.14], [-5.51, -5.49, 22.53], [-3.67, -0.0, 6.96], [-5.5, -1.84, 6.77], [-5.49, -1.83, 9.38], [-7.33, -0.0, 9.46], [-7.33, -3.66, 12.03], [-5.49, -1.83, 12.03], [-5.49, -1.83, 14.62], [-3.66, -3.66, 14.62], [-7.33, -3.66, 17.21], [-5.49, -1.83, 17.21], [-5.47, -1.83, 19.86], [-7.32, -3.67, 19.73], [-7.33, -3.67, 22.14], [-5.51, -1.89, 22.52], [-7.33, -3.66, 6.96], [-1.83, -5.5, 6.77], [-9.16, -5.5, 9.38], [-3.66, -3.67, 9.46], [-3.66, -7.33, 12.03], [-1.83, -5.49, 12.03], [-1.83, -5.49, 14.62], [-7.33, -7.33, 14.62], [-3.66, -7.33, 17.21], [-1.83, -5.49, 17.21], [-1.86, -5.49, 19.81], [-3.66, -7.32, 19.83], [-3.63, -7.36, 22.5], [-9.09, -5.5, 22.45], [-0.0, -0.0, 6.96], [-1.83, -1.84, 6.77], [-1.83, -1.83, 9.38], [-3.66, -0.0, 9.46], [-3.66, -3.66, 12.03], [-1.83, -1.83, 12.03], [-1.83, -1.83, 14.62], [-7.33, -3.66, 14.62], [-3.66, -3.66, 17.21], [-1.83, -1.83, 17.21], [-1.86, -1.82, 19.82], [-3.66, -3.67, 19.83], [-3.63, -3.65, 22.5], [-1.85, -1.87, 22.39], [-3.67, -7.33, 6.96], [-5.5, -9.16, 6.77], [-5.49, -9.16, 9.38], [-7.33, -7.33, 9.46], [-3.66, 0.0, 12.03], [-5.49, -9.16, 12.03], [-5.49, -9.16, 14.62], [0.0, 0.0, 14.62], [-3.66, 0.0, 17.21], [-5.49, -9.16, 17.21], [-5.48, -9.16, 19.84], [-7.33, -10.98, 19.84], [-7.34, -10.9, 22.46], [-5.51, -9.08, 22.44], [-7.33, -7.33, 6.96], [-9.16, -9.16, 6.77], [-9.16, -9.16, 9.38], [-3.66, -7.33, 9.46], [0.0, 0.0, 12.03], [-9.16, -9.16, 12.03], [-9.16, -9.16, 14.62], [-7.33, -10.99, 14.62], [0.0, 0.0, 17.21], [-9.16, -9.16, 17.21], [-9.18, -9.17, 19.83], [-0.0, -0.01, 19.83], [-0.04, -0.07, 22.42], [-9.15, -9.14, 22.41], [-5.9, -3.41, 44.42], [-7.11, -5.61, 43.57], [-8.31, -3.41, 42.64], [-7.13, -5.61, 40.92], [-8.33, -3.41, 39.99], [-5.86, -3.41, 39.07], [-8.34, -3.41, 37.3], [-5.88, -3.41, 36.39], [-7.08, -5.61, 35.48], [-5.9, -3.41, 33.72], [-7.1, -5.61, 32.81], [-8.3, -3.41, 31.9], [-7.12, -5.61, 30.13], [-8.31, -3.41, 29.21], [-5.84, -3.42, 28.27], [-8.3, -3.33, 26.51], [-5.82, -3.49, 25.6], [-7.07, -5.65, 25.31], [-2.24, -5.61, 44.42], [-3.45, -7.81, 43.57], [-4.65, -5.61, 42.64], [-3.47, -7.8, 40.92], [-4.67, -5.61, 39.99], [-2.19, -5.61, 39.07], [-4.68, -5.61, 37.3], [-2.22, -5.61, 36.39], [-3.41, -7.8, 35.48], [-2.24, -5.61, 33.72], [-3.44, -7.8, 32.81], [-4.64, -5.61, 31.9], [-3.46, -7.8, 30.13], [-4.65, -5.61, 29.22], [-2.17, -5.6, 28.32], [-4.61, -5.62, 26.59], [-2.19, -5.59, 25.65], [-3.5, -7.56, 24.52], [-9.57, -10.0, 44.42], [-7.11, -1.21, 43.57], [-4.65, -10.0, 42.64], [-7.13, -1.21, 40.92], [-4.67, -10.0, 39.99], [-9.52, -10.0, 39.07], [-4.68, -10.0, 37.3], [-9.54, -10.0, 36.39], [-7.08, -1.21, 35.48], [-9.56, -10.0, 33.72], [-7.1, -1.21, 32.81], [-4.64, -10.0, 31.9], [-7.12, -1.21, 30.13], [-4.66, -10.0, 29.22], [-9.52, -9.99, 28.29], [-4.75, -9.98, 26.59], [-9.54, -9.92, 25.62], [-0.14, -0.34, 24.35], [-5.9, -7.8, 44.42], [-7.11, -10.0, 43.57], [-8.31, -7.8, 42.64], [-7.13, -10.0, 40.92], [-8.33, -7.8, 39.99], [-5.86, -7.8, 39.07], [-8.34, -7.8, 37.3], [-5.88, -7.8, 36.39], [-7.08, -10.0, 35.48], [-5.9, -7.8, 33.72], [-7.1, -10.0, 32.81], [-8.3, -7.8, 31.9], [-7.12, -10.0, 30.13], [-8.31, -7.8, 29.22], [-5.85, -7.81, 28.27], [-8.34, -7.86, 26.53], [-5.85, -7.81, 25.59], [-7.31, -10.56, 24.43], [-2.24, -1.21, 44.42], [-3.45, -3.41, 43.57], [-4.65, -1.21, 42.64], [-3.47, -3.41, 40.92], [-4.67, -1.21, 39.99], [-2.19, -1.21, 39.07], [-4.68, -1.21, 37.3], [-2.22, -1.21, 36.39], [-3.41, -3.41, 35.48], [-2.24, -1.21, 33.72], [-3.44, -3.41, 32.81], [-4.64, -1.21, 31.9], [-3.46, -3.41, 30.13], [-4.66, -1.21, 29.21], [-2.2, -1.23, 28.28], [-4.77, -1.23, 26.53], [-2.22, -1.26, 25.6], [-3.46, -3.54, 24.53]], "largest_force_eV_per_A": 0.015}, "run_times": ["structure search with the learned potential PET-MAD and D3 (174 atoms): 184 s on 16 vCPUs (AMD EPYC).", "r²SCAN+rVV10 potentials and edges of a bulk crystal in our DFT code, 2 runs (2 to 3 atoms): 3 to 10 s each on 16 vCPUs (AMD EPYC).", "HSE06 band edges of a bulk crystal in our DFT code, 2 runs (2 to 3 atoms): 4 to 6 s each on 16 vCPUs (AMD EPYC).", "r²SCAN+rVV10 relaxation of a slab in our DFT code, 3 runs (84 to 174 atoms): 63 to 718 s each on 16 vCPUs (AMD EPYC, Intel Xeon).", "r²SCAN+rVV10 single point of a slab in our DFT code, 3 runs (84 to 174 atoms): 20 to 131 s each on 16 vCPUs (AMD EPYC, Intel Xeon)."]}